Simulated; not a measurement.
{"formula": "RbPb2Cl5", "space_group": "P2_1/c", "property": "relaxed structure and ground state", "method": {"name": "vdW-DF2", "program": "VASP 6.6.1", "in_general": "The crystal is relaxed with density functional theory in VASP, a plane-wave PAW code, using vdW-DF2, a nonlocal van der Waals functional, with spin. DFT starts from a learned potential's guess (PET-MAD or PET-OMat) where that lies near the starting structure, and from the starting structure too where the guess goes far. A few collinear magnetic orders are tried wherever a moment survives, and the relaxation keeps the starting symmetry unless such an order lowers it. All this is at 0 K, for perfectly ordered crystals, without zero-point energy, spin–orbit coupling or a Hubbard U. VASP gives the energies, forces and stresses, and our own optimiser moves the atoms and the cell, with the stress corrected for the finite cutoff.", "caveats": ["Spin–orbit coupling, which is left out, may narrow this gap. In our tests on 186 insulators with lead, pooled over methods from PBE and r²SCAN to hybrids and G₀W₀, it took 0.3 eV off the gap in the median, and up to 1.4."]}, "structure": {"cell": {"a": 9.195, "b": 8.283, "c": 12.948, "beta": 90.25}, "sites": [["Rb", "4e", 0.01, 0.0563, 0.3306], ["Pb", "4e", 0.2462, 0.5593, 0.4951], ["Pb", "4e", 0.4906, -0.0041, 0.6739], ["Cl", "4e", 0.0386, 0.1826, 0.0759], ["Cl", "4e", 0.2696, 0.1517, 0.8099], ["Cl", "4e", 0.2681, 0.6851, 0.7172], ["Cl", "4e", 0.2832, 0.5413, 0.9977], ["Cl", "4e", 0.4605, 0.1648, 0.0994]], "relaxed_in": "vdW-DF2", "starting_structure": "a guess, made by putting other elements into another crystal's structure, and relaxing or resizing it with learned potentials", "before_relaxation": {"space_group": "P2_1/c", "cell": {"a": 9.014, "b": 8.106, "c": 12.666, "beta": 90.12}, "sites": [["Rb", "4e", 0.0114, 0.0579, 0.3317], ["Pb", "4e", 0.2475, 0.5637, 0.4949], ["Pb", "4e", 0.4895, 0.0015, 0.6751], ["Cl", "4e", 0.0392, 0.1801, 0.0738], ["Cl", "4e", 0.2688, 0.1462, 0.8108], ["Cl", "4e", 0.2717, 0.6862, 0.7178], ["Cl", "4e", 0.2874, 0.5456, 0.9974], ["Cl", "4e", 0.4582, 0.1634, 0.1008]]}}, "values": {"volume_Å3_per_atom": 30.81, "density_g_per_cm3": 4.56, "formation_energy_eV_per_atom": -1.691, "band_gap_eV": 3.5, "least_direct_gap_eV": 3.63, "magnetic_order": "none"}, "notes_on_the_results": {"notes": ["Relaxed RbPb₂Cl₅: space group P2_1/c, 32 atoms in the primitive cell, 30.81 Å³ per atom, 4.56 g/cm³", "Neighbours: Rb has 9 Cl at 3.35 to 3.85 Å. Pb1 has 7 Cl at 2.95 to 3.33 Å. Pb2 has 7 Cl at 2.98 to 3.34 Å [1 more Cl at 3.61 Å]. Cl1 has 2 Pb at 2.95 and 2.96 Å (103° apart) and 3 Rb (1 at 3.35, 1 at 3.47 and 1 at 3.85 Å). Cl2 has 2 Pb at 2.98 and 2.99 Å (106° apart) and 2 Rb at 3.41 and 3.59 Å. Cl3 and Cl4 have 3 Pb at 2.98 to 3.34 Å and 2 Rb at 3.39 to 3.50 Å. Cl5 has 4 Pb at 2.98 to 3.25 Å.", "Formation energy: −1.691 eV per atom, from bcc Rb (space group Im-3m), fcc Pb (space group Fm-3m) and Cl₂ molecules.", "Magnetism: no moments survive from a start with parallel spins.", "Band gap (vdW-DF2): 3.50 eV, indirect, from Γ to a point near k = (0.08, 0.39, 0.37). The least direct gap is 3.63 eV, at a point near k = (0.17, 0.28, 0.16). Spin–orbit coupling, which is left out, may narrow this gap. In our tests on 186 insulators with lead, pooled over methods from PBE and r²SCAN to hybrids and G₀W₀, it took 0.3 eV off the gap in the median, and up to 1.4. Here k is in the reciprocal axes of the conventional cell."]}, "run_times": {"this_calculation": ["The learned potential PET-MAD, first guess at the structure, which DFT may not use (32 atoms): 14 s on 4 vCPUs (AMD EPYC).", "VASP, vdW-DF2 single point (32 atoms, 8 k-points, spin-polarised, light settings): 7.1 min on 32 vCPUs (AMD EPYC).", "The learned potential PET-OMat, finite-difference Hessian to precondition DFT's relaxation, 2 runs (32 atoms): 13 to 15 s each on 4 vCPUs (AMD EPYC).", "VASP, vdW-DF2 relaxation, 2 runs (32 atoms): 17 min (24 k-points, 3 steps) and 38 min (8 k-points, 10 steps) on 32 vCPUs (AMD EPYC).", "VASP, vdW-DF2 single point with band energies (32 atoms, 12 k-points, bands at 100 k-points): 34 min on 32 vCPUs (AMD EPYC).", "Together these used 51 vCPU-hours."]}}